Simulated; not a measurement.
{"material": "Fm-3m Mg₂Si(111) on F-43m ZnSe(110)", "family": "junctions of semiconductors and insulators", "design": {"substrate": "ZnSe", "film": "Mg2Si", "fit": 1}, "method": "One abrupt interface between two stoichiometric slabs in vacuum, at 0 K, with the film strained to the substrate. Indices are on the axes of each space group's standard setting. Each crystal was relaxed beforehand in r²SCAN+rVV10 in VASP. The learned potential PET-MAD ranked its faces and endings, and with D3 chose the arrangement, and but for magnetic metals and some other magnets set the film's thinning and inner displacements and each slab's far face, which DFT holds as they are. r²SCAN+rVV10 in our DFT code (PAW, 480 eV, dipole correction) relaxed up to 6 Å on each side of the interface, and the same atoms of each slab alone, for up to three pairs of endings. The values are those of the pair with the highest work of separation less the cost of its two cuts, which is the potential's less what the bare slabs gain in DFT. Band edges are those of the unstrained bulk crystals in HSE06, plus any spin–orbit shift from r²SCAN in VASP, lined up by the atoms' potentials in each slab's middle, and followed to the interface along any field there.", "check_against_measurements": {"summary": "The valence offsets were compared with published measurements on 103 pairs, whatever face was measured, and the conduction offsets on 40, many of them derived from measured gaps. They were 0.91 and 0.93 eV off (root mean square). Half of the valence offsets were within 0.38 eV, but 19 missed by over 1 eV, and the worst by 3.9 eV. Sorted afterwards, those with a face that is said to be made neutral by a partly filled plane, or with a warning of a field, did no better than predicting no change, and those with a gap of over 6 eV were about 1.2 eV off. The work and the dipole are unchecked. About a fifth of the library was added after this comparison: most of its magnets, ordered alloys and semimetals, every crystal of over 24 atoms, and those with Pr, Nd or a noble gas.", "properties": {"valence offset": {"bar": "missed, with a mean error in a change of 0.92 eV, against a bar of 0.35 and 1.76 for predicting no change", "least_change_taken_as_resolved": "0.95 eV"}, "conduction offset": {"bar": "missed, with a mean error in a change of 0.70 eV, against a bar of 0.35 and 1.42 for predicting no change", "least_change_taken_as_resolved": "0.95 eV"}}}, "known_limit": "Our DFT code often warns that a k-mesh, which is shifted off Γ, lacks the crystal's symmetry. For 107 bulk crystals with that warning, the HSE06 gaps were within 0.1 eV of VASP's. Its effect on the slabs is untested.", "warnings": ["Nothing tests how far the two crystals would react in time, or whether this interface could be grown. Other faces, endings or oxygen contents can give very different values."], "substrate": {"formula": "ZnSe", "space_group": "F-43m", "lattice_lengths_A": [5.645, 5.645, 5.645], "face": "(110)", "cells_in_the_ending": 1, "outer_planes_before_relaxing": "ZnSe, ZnSe at 2.0 Å", "on_the_relaxed_bare_face": "each element's outermost atom lies at a depth of 0.0 Å for Se and 0.6 Å for Zn", "hse06_gap_eV": 2.34, "r2scan_rvv10_gap_without_spin_orbit_coupling_eV": 1.87, "spin_orbit_coupling_included": true, "bare_ionisation_energy_eV": 6.18, "bare_electron_affinity_eV": 3.84}, "film": {"formula": "Mg2Si", "space_group": "Fm-3m", "lattice_lengths_A": [6.322, 6.322, 6.322], "face": "(111)", "cells_in_the_ending": 1, "outer_planes_before_relaxing": "Mg, Si at 0.9 Å, Mg at 1.8 Å", "on_the_relaxed_bare_face": "each element's outermost atom lies at a depth of 0.0 Å for Mg and 0.6 Å for Si", "note": "The lattice lengths are the unstrained crystal's, and the bare levels the strained film's.", "hse06_gap_eV": 0.54, "r2scan_rvv10_gap_without_spin_orbit_coupling_eV": 0.4, "spin_orbit_coupling_included": false, "bare_ionisation_energy_eV": 3.63, "bare_electron_affinity_eV": 3.09}, "fit": "5 cells of Mg₂Si(111) on 4 of ZnSe(110), with [1-21] along [1-10], in 90.1 Å² and 185 atoms; the film is strained by +3.1% and +1.0% in the plane and −0.8% along its normal", "values": {"valence_offset_eV": 1.01, "conduction_offset_eV": -0.79, "work_of_separation_J_per_m2": 0.66, "shortest_distance_across_A": 2.52, "interface_dipole_eV": -1.54, "alignment": "straddling (type I), with the lower conduction edge in Mg₂Si and the higher valence edge in Mg₂Si"}, "standard_errors": {}, "definitions": {"valence_offset_eV": "The film's valence edge less the substrate's.", "conduction_offset_eV": "The film's conduction edge less the substrate's.", "work_of_separation_J_per_m2": "The energy to part the interface into two relaxed slabs, with the film still strained.", "shortest_distance_across_A": "The shortest distance between an atom of the substrate and one of the film.", "interface_dipole_eV": "How far joining raises the film's levels against the substrate's, from where a common vacuum level puts them."}, "search": ["the learned potential PET-MAD, with D3's dispersion, relaxed 32 placings, and has a work of separation of 0.75 J/m² for this one", "ZnSe ends, before relaxing and in one cell of its face, in ZnSe, ZnSe at 2.0 Å", "Mg₂Si ends, before relaxing and in one cell of its face, in Mg, Si at 0.9 Å, Mg at 1.8 Å"], "other_endings": [], "bonding": "shortest distance across 2.52 Å (Mg–Se, the film's atom first); contacts within 1.17 times their covalent radii and 0.7 Å of both atoms' shortest: Mg–Se 4.4 per nm² at 2.52–2.75 Å, Si–Zn 3.3 per nm² at 2.55–2.60 Å, Mg–Zn 2.2 per nm² at 2.92–3.01 Å", "structure": {"cell_A": [[-7.983, 0.0, 0.0], [-3.991, -11.289, 0.0], [0.0, 0.0, 57.6]], "symbols": "Zn Se Zn Se Zn Se Zn Se Zn Se Zn Se Zn Se Zn Se Zn Se Zn Se Zn Se Zn Se Zn Se Zn Se Zn Se Zn Se Zn Se Zn Se Zn Se Zn Se Zn Se Zn Se Zn Se Zn Se Zn Se Zn Se Zn Se Zn Se Zn Se Zn Se Zn Se Zn Se Zn Se Zn Se Zn Se Zn Se Zn Se Zn Se Zn Se Zn Se Mg Si Mg Mg Si Mg Mg Si Mg Mg Si Mg Mg Si Mg Mg Si Mg Mg Si Mg Mg Si Mg Mg Si Mg Mg Si Mg Mg Si Mg Mg Si Mg Mg Si Mg Mg Si Mg Mg Si Mg Mg Si Mg Mg Si Mg Mg Si Mg Mg Si Mg Mg Si Mg Mg Si Mg Mg Si Mg Mg Si Mg Mg Si Mg Mg Si Mg Mg Si Mg Mg Si Mg Mg Si Mg Mg Si Mg Mg Si Mg Mg Si Mg Mg Si Mg Mg Si Mg Mg Si Mg Mg Si Mg", "substrate_atoms": 80, "positions_from_the_learned_potential_A": [[-5.99, -2.41, 7.72], [-3.99, -1.29, 7.09], [-7.98, -5.66, 9.16], [-5.99, -4.24, 9.26], [-5.99, -2.81, 11.26], [-7.98, -1.39, 11.22], [-7.98, -5.64, 13.23], [-5.99, -4.23, 13.23], [-5.99, -2.82, 15.23], [-7.98, -1.41, 15.23], [-7.98, -5.64, 17.22], [-5.99, -4.23, 17.22], [-5.99, -2.82, 19.22], [-7.98, -1.41, 19.22], [-8.0, -5.68, 21.25], [-6.0, -4.25, 21.2], [-5.95, -2.82, 23.13], [-7.93, -1.42, 23.26], [-8.02, -5.74, 25.44], [-6.02, -4.23, 25.2], [-2.0, -2.41, 7.72], [-7.99, -1.29, 7.09], [-3.99, -5.66, 9.16], [-2.0, -4.24, 9.26], [-1.99, -2.81, 11.26], [-3.99, -1.39, 11.22], [-3.99, -5.64, 13.23], [-2.0, -4.23, 13.23], [-2.0, -2.82, 15.23], [-3.99, -1.41, 15.23], [-3.99, -5.64, 17.22], [-2.0, -4.23, 17.22], [-2.0, -2.82, 19.22], [-3.99, -1.41, 19.22], [-3.99, -5.61, 21.14], [-1.99, -4.22, 21.21], [-2.01, -2.67, 23.09], [-4.03, -1.35, 23.4], [-4.0, -5.31, 24.59], [-1.94, -4.23, 24.96], [-5.99, -8.05, 7.72], [-3.99, -6.93, 7.09], [-3.99, -0.01, 9.16], [-5.99, -9.88, 9.26], [-5.99, -8.46, 11.26], [-7.98, -7.04, 11.22], [-3.99, 0.0, 13.23], [-5.99, -9.88, 13.23], [-5.99, -8.47, 15.23], [-7.98, -7.06, 15.23], [-3.99, 0.0, 17.22], [-5.99, -9.88, 17.22], [-5.99, -8.47, 19.22], [-7.98, -7.06, 19.22], [-4.0, -0.06, 21.27], [-6.0, -9.92, 21.18], [-6.02, -8.48, 23.11], [-7.98, -7.07, 23.32], [-8.03, -10.95, 25.5], [-5.88, -10.01, 25.0], [-9.98, -8.05, 7.72], [-7.99, -6.93, 7.09], [-7.98, -0.01, 9.16], [-9.98, -9.88, 9.26], [-9.98, -8.46, 11.26], [-3.99, -7.04, 11.22], [0.0, 0.0, 13.23], [-9.98, -9.88, 13.23], [-9.98, -8.47, 15.23], [-3.99, -7.06, 15.23], [0.0, 0.0, 17.22], [-9.98, -9.88, 17.22], [-9.98, -8.47, 19.22], [-3.99, -7.06, 19.22], [-7.98, -0.01, 21.22], [-9.97, -9.91, 21.17], [-9.95, -8.49, 23.1], [-4.0, -7.11, 23.08], [-7.95, -0.29, 25.45], [-10.12, -9.79, 25.12], [-2.9, -1.35, 50.51], [-8.23, -1.35, 49.89], [-1.57, -3.61, 48.91], [-8.21, -1.35, 47.13], [-1.56, -3.61, 46.21], [-2.89, -1.35, 45.33], [-1.56, -3.61, 43.51], [-2.89, -1.35, 42.61], [-8.21, -1.35, 41.71], [-2.89, -1.35, 39.88], [-8.21, -1.35, 38.99], [-1.56, -3.61, 38.09], [-8.21, -1.35, 36.26], [-1.56, -3.61, 35.37], [-2.89, -1.35, 34.47], [-1.56, -3.61, 32.64], [-2.85, -1.34, 31.79], [-8.2, -1.32, 30.8], [-2.94, -1.37, 29.09], [-8.16, -1.3, 27.88], [-1.69, -3.55, 27.37], [-6.89, -3.6, 50.51], [-4.23, -3.61, 49.89], [-5.56, -5.86, 48.91], [-4.22, -3.61, 47.13], [-5.55, -5.86, 46.21], [-6.88, -3.61, 45.33], [-5.55, -5.86, 43.51], [-6.88, -3.61, 42.61], [-4.22, -3.61, 41.71], [-6.88, -3.61, 39.88], [-4.22, -3.61, 38.99], [-5.55, -5.86, 38.09], [-4.22, -3.61, 36.26], [-5.55, -5.86, 35.37], [-6.88, -3.61, 34.47], [-5.55, -5.86, 32.64], [-6.92, -3.6, 31.73], [-4.2, -3.61, 30.96], [-6.86, -3.61, 29.03], [-4.2, -3.63, 28.37], [-5.49, -5.8, 27.38], [-6.89, -8.12, 50.51], [-4.23, -8.12, 49.89], [-5.56, -10.38, 48.91], [-4.22, -8.12, 47.13], [-5.55, -10.38, 46.21], [-6.88, -8.12, 45.33], [-5.55, -10.38, 43.51], [-6.88, -8.12, 42.61], [-4.22, -8.12, 41.71], [-6.88, -8.12, 39.88], [-4.22, -8.12, 38.99], [-5.55, -10.38, 38.09], [-4.22, -8.12, 36.26], [-5.55, -10.38, 35.37], [-6.88, -8.12, 34.47], [-5.55, -10.38, 32.64], [-6.91, -8.13, 31.75], [-4.23, -8.11, 30.86], [-6.92, -8.09, 29.03], [-4.23, -8.05, 28.21], [-5.59, -10.21, 27.49], [-2.9, -5.86, 50.51], [-8.23, -5.86, 49.89], [-9.55, -8.12, 48.91], [-8.21, -5.86, 47.13], [-9.54, -8.12, 46.21], [-2.89, -5.86, 45.33], [-9.54, -8.12, 43.51], [-2.89, -5.86, 42.61], [-8.21, -5.86, 41.71], [-2.89, -5.86, 39.88], [-8.21, -5.86, 38.99], [-9.54, -8.12, 38.09], [-8.21, -5.86, 36.26], [-9.54, -8.12, 35.37], [-2.89, -5.86, 34.47], [-9.54, -8.12, 32.64], [-2.86, -5.87, 31.79], [-8.22, -5.88, 30.84], [-2.9, -5.9, 29.08], [-8.24, -5.94, 27.99], [-9.68, -8.25, 27.18], [-10.89, -10.38, 50.51], [-8.23, -10.38, 49.89], [-5.56, -1.35, 48.91], [-8.21, -10.38, 47.13], [-5.55, -1.35, 46.21], [-10.87, -10.38, 45.33], [-5.55, -1.35, 43.51], [-10.87, -10.38, 42.61], [-8.21, -10.38, 41.71], [-10.87, -10.38, 39.88], [-8.21, -10.38, 38.99], [-5.55, -1.35, 38.09], [-8.21, -10.38, 36.26], [-5.55, -1.35, 35.37], [-10.87, -10.38, 34.47], [-5.55, -1.35, 32.64], [-10.87, -10.39, 31.75], [-8.21, -10.41, 30.85], [-10.85, -10.39, 29.02], [-8.23, -10.51, 28.12], [-5.47, -1.61, 27.23]], "relaxed_positions_A": [[-5.99, -2.41, 7.72], [-3.99, -1.29, 7.09], [-7.98, -5.66, 9.16], [-5.99, -4.24, 9.26], [-5.99, -2.81, 11.26], [-7.98, -1.39, 11.22], [-7.98, -5.64, 13.23], [-5.99, -4.23, 13.23], [-5.99, -2.82, 15.23], [-7.98, -1.41, 15.23], [-7.98, -5.64, 17.22], [-5.99, -4.23, 17.22], [-5.99, -2.82, 19.22], [-7.98, -1.41, 19.22], [-8.0, -5.68, 21.27], [-6.0, -4.26, 21.18], [-5.94, -2.81, 23.12], [-7.93, -1.43, 23.26], [-8.03, -5.74, 25.47], [-6.04, -4.23, 25.19], [-2.0, -2.41, 7.72], [-7.99, -1.29, 7.09], [-3.99, -5.66, 9.16], [-2.0, -4.24, 9.26], [-1.99, -2.81, 11.26], [-3.99, -1.39, 11.22], [-3.99, -5.64, 13.23], [-2.0, -4.23, 13.23], [-2.0, -2.82, 15.23], [-3.99, -1.41, 15.23], [-3.99, -5.64, 17.22], [-2.0, -4.23, 17.22], [-2.0, -2.82, 19.22], [-3.99, -1.41, 19.22], [-3.98, -5.61, 21.15], [-1.99, -4.21, 21.2], [-2.03, -2.67, 23.11], [-4.04, -1.34, 23.41], [-4.03, -5.31, 24.59], [-1.96, -4.26, 24.95], [-5.99, -8.05, 7.72], [-3.99, -6.93, 7.09], [-3.99, -0.01, 9.16], [-5.99, -9.88, 9.26], [-5.99, -8.46, 11.26], [-7.98, -7.04, 11.22], [-3.99, 0.0, 13.23], [-5.99, -9.88, 13.23], [-5.99, -8.47, 15.23], [-7.98, -7.06, 15.23], [-3.99, 0.0, 17.22], [-5.99, -9.88, 17.22], [-5.99, -8.47, 19.22], [-7.98, -7.06, 19.22], [-4.0, -0.08, 21.3], [-6.01, -9.93, 21.17], [-6.02, -8.47, 23.11], [-7.99, -7.07, 23.32], [-8.03, -10.81, 25.6], [-5.87, -10.0, 24.99], [-9.98, -8.05, 7.72], [-7.99, -6.93, 7.09], [-7.98, -0.01, 9.16], [-9.98, -9.88, 9.26], [-9.98, -8.46, 11.26], [-3.99, -7.04, 11.22], [0.0, 0.0, 13.23], [-9.98, -9.88, 13.23], [-9.98, -8.47, 15.23], [-3.99, -7.06, 15.23], [0.0, 0.0, 17.22], [-9.98, -9.88, 17.22], [-9.98, -8.47, 19.22], [-3.99, -7.06, 19.22], [-7.98, -0.01, 21.25], [-9.96, -9.92, 21.16], [-9.96, -8.5, 23.11], [-4.0, -7.11, 23.08], [-7.98, -0.32, 25.49], [-10.16, -9.79, 25.12], [-2.89, -1.34, 50.57], [-8.22, -1.34, 49.94], [-1.56, -3.6, 48.96], [-8.2, -1.34, 47.19], [-1.55, -3.6, 46.27], [-2.88, -1.34, 45.39], [-1.55, -3.6, 43.56], [-2.88, -1.34, 42.67], [-8.21, -1.34, 41.77], [-2.88, -1.34, 39.94], [-8.2, -1.34, 39.05], [-1.55, -3.6, 38.15], [-8.2, -1.34, 36.32], [-1.55, -3.6, 35.42], [-2.88, -1.34, 34.53], [-1.55, -3.6, 32.7], [-2.84, -1.33, 31.82], [-8.19, -1.31, 30.86], [-2.92, -1.36, 29.11], [-8.17, -1.29, 27.88], [-1.69, -3.55, 27.36], [-6.89, -3.6, 50.57], [-4.23, -3.6, 49.94], [-5.55, -5.86, 48.96], [-4.21, -3.6, 47.19], [-5.54, -5.86, 46.27], [-6.87, -3.6, 45.39], [-5.54, -5.86, 43.56], [-6.87, -3.6, 42.67], [-4.21, -3.6, 41.77], [-6.87, -3.6, 39.94], [-4.21, -3.6, 39.05], [-5.54, -5.86, 38.15], [-4.21, -3.6, 36.32], [-5.54, -5.86, 35.42], [-6.87, -3.6, 34.53], [-5.54, -5.86, 32.7], [-6.91, -3.6, 31.76], [-4.2, -3.6, 30.97], [-6.86, -3.61, 29.03], [-4.2, -3.61, 28.37], [-5.49, -5.79, 27.38], [-6.89, -8.12, 50.57], [-4.23, -8.12, 49.94], [-5.55, -10.37, 48.96], [-4.21, -8.12, 47.19], [-5.54, -10.37, 46.27], [-6.87, -8.12, 45.39], [-5.54, -10.38, 43.56], [-6.87, -8.12, 42.67], [-4.21, -8.12, 41.77], [-6.87, -8.12, 39.94], [-4.21, -8.12, 39.05], [-5.54, -10.37, 38.15], [-4.21, -8.12, 36.32], [-5.54, -10.38, 35.42], [-6.87, -8.12, 34.53], [-5.54, -10.38, 32.7], [-6.9, -8.13, 31.78], [-4.22, -8.09, 30.9], [-6.9, -8.07, 29.04], [-4.23, -8.04, 28.24], [-5.57, -10.2, 27.48], [-2.89, -5.86, 50.57], [-8.22, -5.86, 49.94], [-9.54, -8.12, 48.96], [-8.2, -5.86, 47.19], [-9.53, -8.12, 46.27], [-2.88, -5.86, 45.39], [-9.53, -8.12, 43.56], [-2.88, -5.86, 42.67], [-8.21, -5.86, 41.77], [-2.88, -5.86, 39.94], [-8.2, -5.86, 39.05], [-9.54, -8.12, 38.15], [-8.2, -5.86, 36.32], [-9.53, -8.12, 35.42], [-2.88, -5.86, 34.53], [-9.53, -8.12, 32.7], [-2.85, -5.86, 31.83], [-8.21, -5.88, 30.88], [-2.89, -5.88, 29.1], [-8.24, -5.93, 28.0], [-9.68, -8.23, 27.19], [-10.88, -10.37, 50.57], [-8.22, -10.37, 49.94], [-5.55, -1.34, 48.96], [-8.2, -10.38, 47.19], [-5.54, -1.34, 46.27], [-10.87, -10.37, 45.39], [-5.54, -1.34, 43.56], [-10.86, -10.38, 42.67], [-8.21, -10.37, 41.77], [-10.86, -10.38, 39.94], [-8.2, -10.38, 39.05], [-5.54, -1.34, 38.15], [-8.2, -10.38, 36.32], [-5.54, -1.34, 35.42], [-10.87, -10.37, 34.53], [-5.54, -1.34, 32.7], [-10.86, -10.38, 31.78], [-8.2, -10.42, 30.9], [-10.85, -10.37, 29.04], [-8.22, -10.48, 28.15], [-5.48, -1.56, 27.28]], "largest_force_eV_per_A": 0.019}, "run_times": ["structure search with the learned potential PET-MAD and D3 (185 atoms): 197 s on 16 vCPUs (Intel Xeon).", "r²SCAN+rVV10 potentials and edges of a bulk crystal in our DFT code, 2 runs (2 to 3 atoms): 5 s each on 16 vCPUs (AMD EPYC, Intel Xeon).", "HSE06 band edges of a bulk crystal in our DFT code, 2 runs (2 to 3 atoms): 6 to 7 s each on 16 vCPUs (AMD EPYC).", "r²SCAN+rVV10 relaxation of a slab in our DFT code, 3 runs (80 to 185 atoms): 60 to 423 s each on 16 vCPUs (AMD EPYC, Intel Xeon).", "r²SCAN+rVV10 single point of a slab in our DFT code, 3 runs (80 to 185 atoms): 81 to 379 s each on 16 vCPUs (AMD EPYC, Intel Xeon)."]}